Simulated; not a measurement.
{"series": "Adsorption of compounds of W on GaN(0001), with OH on three in four of the top Ga atoms and H₂O on the rest", "what_changes": "the ligands", "about": "These values are gathered from the members' own records, and the series may have further members that aren't given here. A pair of members is compared in the methods that have both. The methods disagree on it if two put it in opposite orders, each by more than any stated margin, and it's otherwise too close to tell if one is within that margin. Signs are counted likewise. A percentage is null where the mean size is within the margin. Agreement between methods doesn't show that they're right.", "quantities": [{"quantity": "adsorption energy, in eV", "methods_and_checks": ["Plane-wave PAW DFT, with one adsorbate in a periodic slab's cell. A learned potential proposed the poses, r²SCAN+rVV10 relaxed the best, and the other functionals took its lowest structure, which they relaxed again on metals and left as it was elsewhere, so another form may be lower in them. Each value is for the lowest structure found in which the adsorbate stays whole, counted from the clean slab and the free adsorbate, and is negative for binding. A member that reacted in every start, or in effect in its lowest structure, is missing. Reactions weren't searched for and no barrier was calculated, so a member with no remark on a lower product may be only metastable too. Members can also differ in their cell, as each one's coverage shows, and unlike surfaces in their slab's thickness and in how fully they're ended."], "members": [{"member": "WCl5", "note": "1.0 per nm²; W bonded to the surface's O at 1.84 Å, hydrogen-bonded, with 2 O–H bonds of the slab opened; counted from a metastable form of the clean slab; the search also met a lower product of a reaction, at -2.25 eV in r²SCAN+rVV10; its class is unchecked against measurements", "r²SCAN+rVV10": -2.11, "rev-vdW-DF2": -1.84, "RPBE-D3": -1.59, "HSE06-D3": -2.38, "ωB97M-V": -2.02}, {"member": "WF6", "note": "1.0 per nm²; W bonded to the surface's O at 1.81 Å, hydrogen-bonded, with 1 O–H bond of the slab opened; counted from a metastable form of the clean slab; its class is unchecked against measurements", "r²SCAN+rVV10": -1.72, "rev-vdW-DF2": -1.33, "RPBE-D3": -0.88, "HSE06-D3": -1.71, "ωB97M-V": -1.61}, {"member": "W(CO)6", "note": "1.0 per nm²; no bond to the surface; counted from a metastable form of the clean slab; its class is unchecked against measurements", "r²SCAN+rVV10": -0.44, "rev-vdW-DF2": -0.31, "RPBE-D3": -0.38, "HSE06-D3": -0.46, "ωB97M-V": -0.44}], "agreement": {"margin": 0.05, "all methods": {"on_each_member's_sign": {"agree": 3, "disagree": 0}, "on_each_pair's_order": {"agree": 3, "disagree": 0}}, "rev-vdW-DF2 against r²SCAN+rVV10": {"on_each_member's_sign": {"agree": 3, "disagree": 0}, "on_each_pair's_order": {"agree": 3, "disagree": 0}, "mean_difference": 0.263, "mean_absolute_difference_as_percent_of_the_mean_size": 18.5, "mean_absolute_difference_in_changes_between_members_as_percent_of_their_mean_size": 15.6}, "RPBE-D3 against r²SCAN+rVV10": {"on_each_member's_sign": {"agree": 3, "disagree": 0}, "on_each_pair's_order": {"agree": 3, "disagree": 0}, "mean_difference": 0.473, "mean_absolute_difference_as_percent_of_the_mean_size": 33.3, "mean_absolute_difference_in_changes_between_members_as_percent_of_their_mean_size": 46.7}, "HSE06-D3 against r²SCAN+rVV10": {"on_each_member's_sign": {"agree": 3, "disagree": 0}, "on_each_pair's_order": {"agree": 3, "disagree": 0}, "mean_difference": -0.0933, "mean_absolute_difference_as_percent_of_the_mean_size": 7.0, "mean_absolute_difference_in_changes_between_members_as_percent_of_their_mean_size": 16.8}, "ωB97M-V against r²SCAN+rVV10": {"on_each_member's_sign": {"agree": 3, "disagree": 0}, "on_each_pair's_order": {"agree": 3, "disagree": 0}, "mean_difference": 0.0667, "mean_absolute_difference_as_percent_of_the_mean_size": 4.7, "mean_absolute_difference_in_changes_between_members_as_percent_of_their_mean_size": 6.6}}}]}